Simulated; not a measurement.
{"formula": "K2Ac2Zr3O10", "space_group": "I4/mmm", "property": "Bader charges", "method": {"name": "r²SCAN, with Bader's analysis of the density", "program": "our DFT code", "known_error": "In our tests on over 100 crystals, our DFT code's and VASP's mean charges of an element differed by 0.01 e in the median, and by about 0.3 e at most, in perchlorates, where our DFT code's match a calculation with all the electrons."}, "notes": ["Sites are numbered by element in the order of the structure's list, and are given only where an element's atoms differ by 0.05 e or more.", "A Bader charge is not an oxidation state: in a salt it's usually smaller, and in an alloy it also counts how the atoms share the space.", "Our own script averages the atoms' charges, and gives any maximum of the density on a bond between two like atoms of a non-metal or metalloid to those atoms.", "The values leave out spin–orbit coupling.", "The remaining notes are on the crystal's structure and ground state.", "The gap in r²SCAN is typically 20 to 30% too narrow, by our tests."], "structure": {"cell": {"a": 4.111, "c": 31.33}, "sites": [["K", "4e", 0, 0, 0.2876], ["Ac", "4e", 0, 0, 0.4271], ["Zr", "2a", 0, 0, 0], ["Zr", "4e", 0, 0, 0.1418], ["O", "4c", 0, 0.5, 0], ["O", "4e", 0, 0, 0.066], ["O", "4e", 0, 0, 0.2027], ["O", "8g", 0, 0.5, 0.1262]], "relaxed_in": "r²SCAN", "starting_structure": "a guess, made by putting other elements into another crystal's structure, and relaxing or resizing it with learned potentials"}, "values": {"mean_charges_e": {"K": 0.84, "Ac": 2.29, "Zr": 2.6, "O": -1.41}, "charges_of_unlike_sites_e": {"O1": -1.43, "O2": -1.44, "O3": -1.35, "O4": -1.41}, "mean_basin_volumes_Å3": {"K": 20.6, "Ac": 21.2, "Zr": 10.1, "O": 15.1}}, "ground_state": {"method": "r²SCAN", "program": "our DFT code", "energy_above_hull_meV_per_atom": 0, "magnetic_order": "none"}, "run_times": {"this_property": ["Our DFT code, r²SCAN single point with Bader charges (17 atoms, 243 k-points): 32 s on 4 vCPUs (Intel Xeon)."]}}